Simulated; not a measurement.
{"formula": "Y3Mg2Au4", "space_group": "Amm2", "property": "Bader charges", "method": {"name": "r²SCAN, with Bader's analysis of the density", "program": "our DFT code", "known_error": "In our tests on over 100 crystals, our DFT code's and VASP's mean charges of an element differed by 0.01 e in the median, and by about 0.3 e at most, in perchlorates, where our DFT code's match a calculation with all the electrons."}, "notes": ["Sites are numbered by element in the order of the structure's list, and are given only where an element's atoms differ by 0.05 e or more.", "A Bader charge is not an oxidation state: in a salt it's usually smaller, and in an alloy it also counts how the atoms share the space.", "Our own script averages the atoms' charges, and gives any maximum of the density on a bond between two like atoms of a non-metal or metalloid to those atoms.", "Electrons between the atoms, as in an electride, count as an atom's unless the density has a maximum there.", "The values leave out spin–orbit coupling."], "values": {"mean_charges_e": {"Y": 1.74, "Mg": 1.45, "Au": -2.03}, "charges_of_unlike_sites_e": {"Au1": -2.3, "Au2": -1.22, "Au3": -2.29}, "mean_basin_volumes_Å3": {"Y": 16.2, "Mg": 7.4, "Au": 33.9}}, "structure": {"cell": {"a": 3.927, "b": 13.1, "c": 7.723}, "sites": [["Y", "2a", 0, 0, 0], ["Y", "4d", 0, 0.1872, 0.3586], ["Mg", "4e", 0.5, 0.1252, 0.6992], ["Au", "2a", 0, 0, 0.5926], ["Au", "2b", 0.5, 0, 0.3046], ["Au", "4e", 0.5, 0.1763, 0.0542]], "relaxed_in": "r²SCAN", "starting_structure": "a guess, made by putting other elements into another crystal's structure, and relaxing or resizing it with learned potentials"}, "ground_state": {"method": "r²SCAN", "program": "our DFT code", "energy_above_hull_meV_per_atom": 6, "magnetic_order": "none"}, "run_times": {"this_property": ["Our DFT code, r²SCAN single point with Bader charges (9 atoms, 480 k-points): 52 s on 4 vCPUs (AMD EPYC)."]}}